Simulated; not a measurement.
{"material": "amorphous Si₇₀Y₂₄Ta₆ oxide", "family": "silicate, aluminate and oxynitride glasses", "design": {"Al": 0, "Mg": 0, "Sr": 0, "La": 0, "Y": 24, "Sc": 0, "Ta": 6, "Ti": 0, "nitrogen": 0}, "nominal_atomic_percent": {"Si": 24.05, "Y": 8.25, "Ta": 2.06, "O": 65.64}, "method": "One small cell of this glass, which a learned potential quenched from the melt. r²SCAN in the DFT code relaxed the atoms without spin, in a cell whose volume the potential had set, and HSE06 was run on the result. A gap lies between a cell's highest filled and lowest empty levels at Γ, so tail and defect states count. The formation energy is from the elements' crystals and O₂ and N₂ molecules, with no correction. The quench is many orders of magnitude faster than any real melt's, and the glass has no hydrogen or pores, so a deposited film may be denser or lighter. This composition may crystallise or unmix when it is really melted.", "check_against_measurements": "None of these values has been checked against measurements.", "atoms_in_the_cell": {"O": 52, "Si": 19, "Ta": 2, "Y": 6}, "shows_crystalline_order": false, "formation_energy_ev_per_atom": -3.077, "r2scan_gap_ev": 3.848, "hse06_gap_ev": 4.954, "relaxation": {"converged": true, "steps": 8, "energy_change_ev": -0.171, "largest_force_left_ev_per_angstrom": 0.046}, "structure_from_the_learned_potential": {"cubic_cell_side_angstrom": 10.476, "positions_angstrom": {"O": [[0.45, 9.359, 7.663], [8.664, 4.846, 2.412], [8.344, 0.383, 8.235], [1.249, 3.782, 8.835], [6.428, 4.429, 6.091], [9.771, 3.92, 7.007], [2.073, 8.348, 5.747], [8.413, 10.329, 1.932], [3.943, 2.683, 10.003], [9.562, 8.663, 0.137], [0.939, 4.518, 1.815], [3.474, 1.874, 6.986], [1.356, 2.061, 0.929], [6.885, 7.443, 0.014], [2.558, 6.001, 7.765], [7.622, 3.118, 4.045], [2.407, 5.749, 3.717], [9.643, 7.915, 2.518], [5.908, 4.697, 0.564], [3.648, 4.501, 1.764], [6.285, 1.473, 1.474], [10.374, 5.776, 5.17], [9.753, 3.761, 10.449], [10.188, 3.371, 4.406], [9.495, 2.527, 2.13], [3.548, 5.657, 9.958], [7.411, 2.019, 6.435], [3.49, 9.997, 8.126], [1.76, 3.873, 5.942], [4.789, 10.43, 5.828], [0.55, 10.131, 1.767], [8.257, 8.183, 8.405], [6.525, 6.22, 8.055], [6.536, 0.258, 3.813], [0.091, 0.466, 9.806], [7.912, 6.614, 5.862], [4.729, 6.964, 1.39], [10.043, 6.441, 7.571], [2.479, 2.991, 3.239], [4.799, 8.968, 10.088], [9.901, 8.352, 5.621], [8.599, 5.767, 9.676], [0.895, 0.235, 5.427], [6.065, 9.223, 1.817], [5.331, 2.362, 4.87], [2.677, 10.47, 0.182], [2.41, 8.087, 9.588], [5.134, 6.653, 5.822], [5.753, 0.859, 8.104], [7.428, 2.71, 9.053], [0.837, 6.115, 9.884], [3.869, 0.767, 3.471]], "Si": [[0.78, 9.233, 6.022], [7.552, 6.904, 9.106], [6.835, 0.119, 2.215], [2.342, 4.507, 2.768], [5.622, 8.15, 0.725], [0.199, 3.178, 1.172], [9.627, 9.274, 1.695], [8.981, 3.567, 3.337], [9.514, 6.853, 6.073], [6.477, 6.039, 6.411], [4.533, 5.457, 0.783], [0.218, 4.249, 5.687], [3.343, 9.386, 9.591], [6.728, 3.025, 5.39], [7.226, 1.553, 7.985], [2.307, 6.511, 9.264], [1.145, 0.479, 0.524], [4.392, 0.569, 7.291], [5.139, 0.764, 4.453]], "Ta": [[10.205, 4.805, 8.686], [9.536, 9.572, 8.854]], "Y": [[2.255, 1.806, 5.033], [2.998, 6.5, 5.645], [7.452, 3.287, 0.561], [9.774, 6.289, 1.181], [3.271, 3.664, 8.329], [3.922, 2.076, 1.474]]}}, "structure_relaxed_by_dft": {"cubic_cell_side_angstrom": 10.476, "positions_angstrom": {"O": [[0.383, 9.368, 7.658], [8.7, 4.864, 2.407], [8.273, 0.395, 8.322], [1.208, 3.785, 8.814], [6.463, 4.374, 6.148], [9.769, 3.945, 7.011], [2.044, 8.389, 5.802], [8.406, 10.336, 1.912], [3.895, 2.652, 9.961], [9.577, 8.668, 0.155], [0.963, 4.508, 1.783], [3.447, 1.86, 6.934], [1.37, 2.049, 0.913], [6.838, 7.453, 0.006], [2.556, 5.981, 7.728], [7.636, 3.151, 4.029], [2.395, 5.736, 3.703], [9.675, 7.945, 2.551], [5.886, 4.71, 0.52], [3.678, 4.489, 1.772], [6.295, 1.493, 1.464], [10.476, 5.797, 5.245], [9.753, 3.706, 10.444], [10.201, 3.414, 4.414], [9.531, 2.522, 2.15], [3.528, 5.649, 9.953], [7.52, 1.999, 6.418], [3.521, 10.03, 8.123], [1.776, 3.815, 5.953], [4.831, 10.409, 5.844], [0.551, 10.149, 1.785], [8.255, 8.159, 8.441], [6.564, 6.177, 8.072], [6.552, 0.249, 3.806], [0.075, 0.465, 9.802], [7.932, 6.532, 5.854], [4.702, 6.97, 1.389], [10.009, 6.421, 7.613], [2.455, 2.961, 3.206], [4.78, 8.999, 10.11], [9.859, 8.326, 5.628], [8.582, 5.764, 9.774], [0.807, 0.226, 5.384], [6.054, 9.242, 1.815], [5.381, 2.328, 4.91], [2.652, 10.454, 0.172], [2.409, 8.085, 9.52], [5.139, 6.581, 5.857], [5.735, 1.021, 8.087], [7.475, 2.808, 8.991], [0.837, 6.112, 9.858], [3.881, 0.775, 3.512]], "Si": [[0.712, 9.234, 6.009], [7.547, 6.882, 9.14], [6.836, 0.135, 2.212], [2.354, 4.493, 2.763], [5.595, 8.161, 0.739], [0.217, 3.165, 1.167], [9.631, 9.286, 1.706], [9.012, 3.58, 3.331], [9.514, 6.825, 6.099], [6.496, 5.992, 6.428], [4.52, 5.467, 0.77], [0.25, 4.25, 5.71], [3.333, 9.397, 9.572], [6.778, 2.998, 5.394], [7.247, 1.613, 7.97], [2.304, 6.499, 9.225], [1.128, 0.475, 0.512], [4.41, 0.601, 7.271], [5.164, 0.747, 4.47]], "Ta": [[10.163, 4.786, 8.699], [9.486, 9.579, 8.856]], "Y": [[2.231, 1.749, 5.008], [2.982, 6.557, 5.622], [7.466, 3.336, 0.532], [9.824, 6.323, 1.214], [3.231, 3.643, 8.271], [3.914, 2.085, 1.445]]}}, "run_times": ["a learned potential's quench at 7 K/ps in LAMMPS, 4 melts to a run, 4 runs (399 to 402 atoms): 4,025 to 4,671 s each on 4 vCPUs (AMD EPYC).", "a learned potential's quench of 6 small cells in LAMMPS (79 atoms): 191 s on 4 vCPUs (AMD EPYC).", "r²SCAN relaxation, 6 runs (78 to 79 atoms): 54 to 134 s each on 16 vCPUs (Intel Xeon).", "r²SCAN single point, 6 runs (78 to 79 atoms): 5 to 15 s each on 16 vCPUs (AMD EPYC, Intel Xeon).", "HSE06 single point, 6 runs (78 to 79 atoms): 12 to 33 s each on 16 vCPUs (AMD EPYC, Intel Xeon)."]}